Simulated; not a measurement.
{"material": "amorphous Si₅₆La₂₇Al₁₇ oxynitride with 30% N", "family": "silicate, aluminate and oxynitride glasses", "design": {"Al": 17, "Mg": 0, "Sr": 0, "La": 27, "Y": 0, "Sc": 0, "Ta": 0, "Ti": 0, "nitrogen": 30}, "nominal_atomic_percent": {"Si": 21.98, "La": 10.6, "Al": 6.67, "O": 42.53, "N": 18.23}, "method": "One small cell of this glass, which a learned potential quenched from the melt. r²SCAN in the DFT code relaxed the atoms without spin, in a cell whose volume the potential had set, and HSE06 was run on the result. A gap lies between a cell's highest filled and lowest empty levels at Γ, so tail and defect states count. The formation energy is from the elements' crystals and O₂ and N₂ molecules, with no correction. The quench is many orders of magnitude faster than any real melt's, and the glass has no hydrogen or pores, so a deposited film may be denser or lighter. This composition may crystallise, unmix or lose nitrogen when it is really melted.", "check_against_measurements": "None of these values has been checked against measurements.", "atoms_in_the_cell": {"Al": 5, "La": 9, "N": 14, "O": 34, "Si": 17}, "shows_crystalline_order": false, "formation_energy_ev_per_atom": -2.645, "r2scan_gap_ev": 3.61, "hse06_gap_ev": 4.677, "relaxation": {"converged": true, "steps": 11, "energy_change_ev": -0.22, "largest_force_left_ev_per_angstrom": 0.033}, "structure_from_the_learned_potential": {"cubic_cell_side_angstrom": 10.246, "positions_angstrom": {"Al": [[8.166, 7.905, 9.664], [4.525, 8.937, 8.736], [0.666, 2.856, 7.746], [2.741, 4.069, 5.778], [2.69, 6.753, 5.353]], "La": [[9.132, 9.798, 6.918], [6.718, 9.845, 3.631], [4.915, 4.787, 8.209], [8.8, 5.719, 7.043], [0.9, 10.204, 0.096], [4.927, 4.076, 1.787], [7.974, 3.076, 4.236], [1.484, 6.305, 9.175], [2.674, 0.051, 4.703]], "N": [[6.106, 6.254, 6.475], [2.262, 7.625, 3.484], [6.236, 5.356, 0.142], [3.051, 2.677, 3.983], [5.513, 9.189, 7.157], [0.105, 5.993, 2.607], [7.988, 3.499, 9.262], [0.449, 3.527, 3.076], [4.582, 6.641, 1.799], [6.539, 1.487, 8.06], [8.448, 4.001, 1.416], [4.631, 1.13, 5.7], [4.644, 4.001, 5.611], [1.267, 0.838, 2.692]], "O": [[4.311, 6.537, 4.498], [7.258, 0.757, 5.689], [6.979, 1.533, 0.592], [0.518, 7.66, 7.402], [1.584, 2.326, 9.21], [2.638, 8.358, 6.114], [4.864, 7.309, 9.337], [7.682, 7.799, 7.917], [7.539, 3.649, 6.581], [7.444, 8.372, 5.388], [2.724, 8.647, 8.713], [4.95, 2.81, 9.919], [8.696, 0.803, 3.212], [1.772, 2.824, 6.443], [3.066, 4.592, 9.749], [0.742, 4.391, 0.434], [9.334, 9.158, 9.49], [8.784, 6.186, 9.785], [0.191, 10.04, 4.94], [6.437, 4.965, 3.881], [2.981, 5.659, 6.855], [1.803, 5.265, 4.764], [1.319, 7.728, 0.829], [10.075, 8.799, 2.625], [9.419, 4.942, 4.977], [5.772, 2.313, 3.522], [0.275, 4.572, 7.972], [4.562, 9.0, 3.367], [6.891, 7.988, 0.638], [4.88, 0.098, 9.722], [2.588, 2.843, 1.417], [9.332, 1.963, 7.526], [9.658, 1.647, 0.467], [1.138, 10.234, 7.495]], "Si": [[7.833, 4.914, 0.006], [4.601, 2.505, 4.703], [5.492, 5.442, 5.103], [3.928, 7.51, 3.063], [0.422, 5.012, 3.99], [5.774, 1.446, 9.647], [0.926, 7.535, 2.399], [10.063, 4.497, 1.768], [5.904, 0.583, 6.667], [5.631, 6.927, 0.505], [7.831, 2.625, 7.797], [8.333, 2.479, 0.419], [1.744, 8.762, 7.412], [10.146, 0.055, 3.358], [1.808, 2.437, 2.868], [2.043, 3.445, 0.008], [6.529, 7.892, 6.67]]}}, "structure_relaxed_by_dft": {"cubic_cell_side_angstrom": 10.246, "positions_angstrom": {"Al": [[8.155, 7.915, 9.739], [4.521, 8.927, 8.698], [0.631, 2.923, 7.66], [2.685, 4.285, 5.986], [2.669, 6.859, 5.35]], "La": [[9.083, 9.817, 6.987], [7.06, 9.318, 3.519], [4.961, 4.744, 8.251], [8.803, 5.778, 6.949], [0.897, 0.01, 0.046], [4.923, 4.006, 1.835], [7.934, 2.954, 4.284], [1.464, 6.362, 9.206], [2.83, 0.028, 4.568]], "N": [[6.065, 6.232, 6.556], [2.286, 7.692, 3.479], [6.237, 5.359, 0.146], [3.139, 2.499, 3.782], [5.504, 9.179, 7.101], [0.164, 5.963, 2.619], [7.973, 3.505, 9.248], [0.516, 3.49, 3.021], [4.559, 6.606, 1.815], [6.593, 1.434, 8.012], [8.457, 3.997, 1.403], [4.594, 1.231, 5.766], [4.511, 4.076, 5.607], [1.264, 0.742, 2.653]], "O": [[4.304, 6.6, 4.54], [7.223, 0.628, 5.57], [6.986, 1.537, 0.554], [0.488, 7.698, 7.416], [1.534, 2.364, 9.106], [2.584, 8.463, 6.1], [4.897, 7.345, 9.379], [7.639, 7.801, 8.016], [7.471, 3.68, 6.587], [7.588, 8.187, 5.506], [2.722, 8.63, 8.688], [4.957, 2.788, 9.848], [8.694, 0.736, 3.216], [1.742, 2.927, 6.362], [3.024, 4.597, 9.675], [0.74, 4.41, 0.403], [9.287, 9.201, 9.543], [8.797, 6.198, 9.821], [0.218, 10.095, 5.0], [6.451, 5.052, 3.951], [2.907, 5.826, 6.932], [1.817, 5.325, 4.783], [1.25, 7.815, 0.872], [9.978, 8.718, 2.801], [9.449, 4.829, 4.952], [5.777, 2.505, 3.59], [0.245, 4.647, 7.917], [4.718, 8.945, 3.378], [6.902, 7.967, 0.77], [4.911, 0.082, 9.687], [2.538, 2.751, 1.288], [9.312, 2.016, 7.442], [9.663, 1.677, 0.469], [1.075, 0.01, 7.623]], "Si": [[7.84, 4.921, 0.006], [4.543, 2.562, 4.73], [5.461, 5.466, 5.143], [3.965, 7.506, 3.082], [0.471, 4.936, 3.982], [5.799, 1.431, 9.595], [0.907, 7.55, 2.436], [10.085, 4.48, 1.751], [5.898, 0.567, 6.58], [5.626, 6.916, 0.549], [7.818, 2.647, 7.778], [8.33, 2.491, 0.403], [1.71, 8.808, 7.412], [10.163, 0.032, 3.419], [1.827, 2.344, 2.775], [2.009, 3.444, 10.174], [6.526, 7.854, 6.75]]}}, "run_times": ["a learned potential's quench at 7 K/ps in LAMMPS, 4 melts to a run, 4 runs (400 atoms): 4,439 to 5,002 s each on 4 vCPUs (AMD EPYC).", "a learned potential's quench of 6 small cells in LAMMPS (79 atoms): 218 s on 4 vCPUs (AMD EPYC).", "r²SCAN relaxation, 6 runs (79 atoms): 48 to 125 s each on 16 vCPUs (Intel Xeon).", "r²SCAN single point, 6 runs (79 atoms): 10 to 25 s each on 16 vCPUs (Intel Xeon).", "HSE06 single point, 6 runs (79 atoms): 18 to 32 s each on 16 vCPUs (Intel Xeon)."]}